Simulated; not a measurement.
{"property": "segregation of a dopant, solute or vacancy to a planar fault", "host": "Nb", "host_structure": "bcc", "fault": "top of the slip by 1/2[1 -1 1] on (1 1 0)", "guest": "Ti on a site of Nb", "series": ["Guests on sites of Nb at the top of the slip by 1/2[1 -1 1] on (1 1 0) in bcc Nb"], "definition": "A segregation energy is that of the cell with the guest at a site, less that with it at the reference, 10.6 Å from the fault's middle. A negative one means that the fault binds the guest. The crystal has slipped by 0.50 of the vector, where its energy is highest, so a negative one lowers the barrier to slip.", "method": "r²SCAN, with plane waves and PAW, in a fixed periodic cell of 108 sites, in which the faults lie 21 Å apart and the guest 9.3 Å from its images. The learned potential PET-MAD, which knows no charge, relaxed 15 starts, with the guest or its neighbours pushed off each site. r²SCAN relaxed every atom, from each ideal site, keeping each start's symmetry, with each atomic plane's centre held sideways. The plane waves faded out smoothly about a cutoff of 360 eV, with Gaussian smearing of 0.2 eV, and energies are taken to zero width. It was relaxed on 4×3×1 k-points, and its energy is on 7×6×2 (generalised). The DFT code's search for lower electronic states ran on each final structure, on the coarser mesh, and included magnetic ones. PBEsol and RPBE repeated the main sites as single points on r²SCAN's structures, at 330 and 330 eV. The structures were scaled by 0.991 for PBEsol and 1.008 for RPBE, which brings the pure host to that functional's own volume. There is no spin–orbit coupling, and no vibration or temperature. Neighbours are listed out to 3.49 Å, or to 1.22 times the nearest one's distance if that is more.", "known_errors": "These segregation energies haven't been checked against measurements. Wider or longer cells, or denser k-meshes, moved the energies of ten substitutional solutes in nonmagnetic elemental metals by 0.005 eV (5%) on average, and at most by 0.02. Larger cells weren't tried in compounds. A search with three times the starts and no symmetry changed one of 13 cases drawn at random, none of them an interstitial, by over 0.01 eV. That was Ni in TiN, by 0.06, which can leave its site in several directions. A metal's expansion is an estimate, corrected by the finer mesh's stress and a guessed stiffness, and can differ by 0.05 Å from its relaxed structure's.", "segregation_energy_on_the_site_nearest_the_fault's_middle_eV": {"r2SCAN": -0.103, "PBEsol": -0.118, "RPBE": -0.106}, "agreement": "The methods agree on the sign. They span 0.015, or 14% of their mean size.", "sites": [{"height_ang": -1.25, "segregation_energy_eV": {"r2SCAN": -0.103, "PBEsol": -0.118, "RPBE": -0.106}, "r2SCAN": {"without_the_guest": {"neighbours_ang": "4 Nb at 2.861, 2 Nb at 2.868, 2 Nb at 2.882, 2 Nb at 3.304, 2 Nb at 3.310", "bader_charge_e": -0.02}, "neighbours_ang": "1 Nb at 2.824, 1 Nb at 2.835, 3 Nb at 2.876, 1 Nb at 2.879, 1 Nb at 2.884, 1 Nb at 2.901, 1 Nb at 3.226, 1 Nb at 3.242, 1 Nb at 3.255, 1 Nb at 3.260", "move_off_the_site_ang": 0.04, "bader_charge_e": 0.86, "segregation_on_the_coarser_mesh_eV": -0.095}}, {"height_ang": -3.6, "segregation_energy_eV": {"r2SCAN": -0.025, "PBEsol": -0.028, "RPBE": -0.024}, "r2SCAN": {"without_the_guest": {"neighbours_ang": "2 Nb at 2.846, 4 Nb at 2.861, 2 Nb at 2.868, 2 Nb at 3.291, 2 Nb at 3.304, 2 Nb at 3.310", "bader_charge_e": 0.02}, "neighbours_ang": "2 Nb at 2.855, 3 Nb at 2.871, 1 Nb at 2.876, 2 Nb at 2.889, 2 Nb at 3.242, 1 Nb at 3.257, 1 Nb at 3.262, 2 Nb at 3.270", "move_off_the_site_ang": 0.0, "bader_charge_e": 0.94, "segregation_on_the_coarser_mesh_eV": -0.015}}, {"height_ang": -5.91, "segregation_energy_eV": {"r2SCAN": 0.001}, "r2SCAN": {"without_the_guest": {"neighbours_ang": "2 Nb at 2.846, 6 Nb at 2.862, 2 Nb at 3.291, 4 Nb at 3.305", "bader_charge_e": 0.01}, "neighbours_ang": "2 Nb at 2.854, 4 Nb at 2.873, 2 Nb at 2.879, 2 Nb at 3.248, 2 Nb at 3.261, 2 Nb at 3.268", "move_off_the_site_ang": 0.0, "bader_charge_e": 0.93, "segregation_on_the_coarser_mesh_eV": 0.012}}, {"height_ang": -8.25, "segregation_energy_eV": {"r2SCAN": -0.004}, "r2SCAN": {"without_the_guest": {"neighbours_ang": "8 Nb at 2.862, 6 Nb at 3.305", "bader_charge_e": 0.0}, "neighbours_ang": "2 Nb at 2.870, 6 Nb at 2.876, 4 Nb at 3.258, 2 Nb at 3.270", "move_off_the_site_ang": 0.0, "bader_charge_e": 0.93, "segregation_on_the_coarser_mesh_eV": -0.001}}, {"height_ang": -10.59, "role": "the reference", "stands_at_eV": 0.0, "r2SCAN": {"without_the_guest": {"neighbours_ang": "8 Nb at 2.861, 6 Nb at 3.304", "bader_charge_e": 0.0}, "neighbours_ang": "6 Nb at 2.873, 2 Nb at 2.878, 6 Nb at 3.258", "move_off_the_site_ang": 0.0, "bader_charge_e": 0.93}}], "change_in_the_fault's_energy_for_each_percent_of_those_sites_mJ_per_m2": {"about": "It's an estimate for dilute guests spread at random, with no segregation. One part sums the energies on the 6 atomic planes of Nb nearest the fault, and is uncertain by about 0.6, from the reference alone. The other is from the fault's own stress, as each per cent changes the lattice by −0.018%, taken as alike along all axes.", "r2SCAN": -5.6, "its_parts": {"from_the_sites": -5.3, "from_the_lattice": -0.3}}, "relaxation_volume_at_the_reference_from_the_cell's_pressure_r2SCAN_ang3": -1.0, "clean_fault_r2SCAN": {"energy_mJ_per_m2": 670, "expansion_along_the_normal_ang": 0.15, "volume_for_each_site_ang3": 18.16}, "perfect_crystal_r2SCAN": {"space_group": "Im-3m (229)", "unstrained_cell_to_which_the_indices_refer": {"a_ang": 3.304, "b_ang": 3.304, "c_ang": 3.304, "alpha": 90.0, "beta": 90.0, "gamma": 90.0}, "bulk_modulus_at_fixed_shape_and_sites_GPa": 174}, "structures_r2SCAN": {"about": "The atoms are those nearest the guest, in Å from it, with z along the fault's normal.", "cell_ang": [[7.629, -5.395, 0.0], [1.907, 10.79, 0.0], [-1.431, 0.0, 21.181]], "at_a_height_of_-1.25_ang": ["Ti 0.000 0.000 0.000", "Nb -0.959 -1.332 -2.298", "Nb 0.961 1.355 -2.298", "Nb -1.422 -0.004 2.497", "Nb 1.425 0.036 2.497", "Nb -2.877 0.067 0.046", "Nb 2.879 -0.034 0.042", "Nb 0.952 -2.722 0.046", "Nb -0.952 2.740 0.051", "Nb -1.891 -2.613 0.047", "Nb 1.889 2.635 0.045", "Nb 1.896 -1.337 -2.284", "Nb -1.894 1.361 -2.278", "Nb -0.476 -2.688 2.548", "Nb 0.475 2.722 2.548", "Nb 2.382 -2.668 2.535", "Nb -2.385 2.688 2.538", "Nb 0.001 0.013 -4.612", "Nb -0.003 -4.036 -2.292", "Nb -3.822 -1.331 -2.307", "Nb 0.001 4.061 -2.291", "Nb 3.819 1.359 -2.310", "Nb -3.813 2.717 0.034", "Nb -4.291 0.004 2.541", "Nb -3.335 -2.711 2.543", "Nb 3.339 2.735 2.540", "Nb 0.477 -1.327 4.874", "Nb -0.478 1.353 4.875"], "at_the_reference": ["Ti 0.000 0.000 0.000", "Nb 0.960 1.352 -2.344", "Nb -0.960 -1.352 2.344", "Nb 0.959 1.354 2.345", "Nb -0.959 -1.354 -2.345", "Nb -0.951 2.712 -0.002", "Nb 0.951 -2.712 0.002", "Nb 2.878 0.004 0.001", "Nb -2.878 -0.004 -0.001", "Nb -1.882 1.333 2.299", "Nb 1.882 -1.333 -2.299", "Nb -1.882 1.332 -2.301", "Nb 1.882 -1.332 2.301", "Nb 1.883 2.661 -0.001", "Nb -1.883 -2.661 0.001", "Nb 0.003 4.046 2.337", "Nb 0.003 4.046 -2.338", "Nb -0.003 -4.046 2.338", "Nb -0.003 -4.046 -2.337", "Nb 3.815 -2.697 0.000", "Nb 3.816 1.349 2.337", "Nb 3.815 1.350 -2.337", "Nb -3.815 -1.350 2.337", "Nb -3.816 -1.349 -2.337", "Nb 0.001 -0.001 -4.676", "Nb -0.001 0.001 4.676"]}, "run_times": ["r²SCAN relaxation of the perfect crystal, in the DFT code (1 atoms): 10 s on 8 vCPUs (AMD EPYC).", "r²SCAN single points of the perfect crystal, in the DFT code (9 atoms): 92 s on 8 vCPUs (AMD EPYC).", "r²SCAN relaxations and single points along a slip, in the DFT code (9 atoms): 544 s on 16 vCPUs (AMD EPYC).", "a search of a guest's sites and forms on the learned potential PET-MAD (108 atoms): 36 s on 16 vCPUs (AMD EPYC).", "r²SCAN runs of the wide cell without a guest, in the DFT code, 2 runs (108 atoms): 263 to 439 s each on 16 vCPUs (AMD EPYC, Intel Xeon).", "r²SCAN relaxation and single point of a guest at one site, in the DFT code, 5 runs (108 atoms): 1,253 to 1,805 s each on 16 vCPUs (AMD EPYC, Intel Xeon, Intel Xeon 6975P-C).", "PBEsol search for the perfect crystal's volume, in the DFT code (1 atoms): 4 s on 8 vCPUs (AMD EPYC).", "PBEsol single points on r²SCAN's structures, in the DFT code, 3 runs (108 atoms): 493 to 813 s each on 16 vCPUs (AMD EPYC, AMD EPYC 9755, Intel Xeon 6975P-C).", "RPBE search for the perfect crystal's volume, in the DFT code (1 atoms): 4 s on 8 vCPUs (AMD EPYC).", "RPBE single points on r²SCAN's structures, in the DFT code, 3 runs (108 atoms): 576 to 840 s each on 16 vCPUs (AMD EPYC, Intel Xeon, Intel Xeon 6975P-C)."]}